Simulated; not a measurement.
{"material": "Pm-3m PdCu₃(100) on P2₁/c TaON(100)", "family": "metals on semiconductors and insulators", "design": {"substrate": "TaON", "film": "PdCu3", "fit": 1}, "method": "One abrupt interface between two stoichiometric slabs in vacuum, at 0 K, with the film strained to the substrate. Each crystal was relaxed beforehand in r²SCAN+rVV10 in VASP. The learned potential PET-MAD ranked its faces and endings, and with D3 chose the arrangement, and but for a ferromagnet set the film's thinning and inner displacements and each slab's far face, which DFT holds as they are. r²SCAN+rVV10 in our DFT code (PAW, 480 eV, dipole correction) relaxed up to 6 Å on each side of the interface, and the same atoms of each slab alone, for up to three pairs of endings. The values are those of the pair with the highest work of separation less what its two cuts cost in the potential. Band edges are those of the unstrained bulk crystals in HSE06, plus any spin–orbit shift from r²SCAN in VASP, lined up by the atoms' potentials in each slab's middle, and followed to the interface along any field there.", "check_against_measurements": {"summary": "The barriers were compared with published measurements on 249 pairs, whatever face was measured and with a pair's two barriers related by its measured gap, and were 0.45 eV off for electrons and 0.53 for holes (root mean square), with the largest misses on wide gaps. Their differences between two substrates under one metal beat predicting none, though for electrons only narrowly without the gaps of over 5 eV, but those between two metals on one substrate didn't: they were 0.44 eV off against 0.38, though 70% of those measured at 0.2 eV or more had the right sign. The works were compared with those of 62 pairs, mostly from liquid drops on ceramics or glass and then raised by 28% (the median by which the solid metals' calculated surface energies exceed their liquids' measured surface tensions), and were 0.76 J/m² too high on average, most of all on nitrides, SiC and diamond, and their differences were worse than predicting none (1.04 against 0.54 J/m²). The dipole is unchecked. Where two metals' barriers were calculated to differ by 0.65 eV or more, the measured difference was typically a third of that, so a ranking of metals is the calculation's, and may not hold in real contacts. The 25 electron barriers that were calculated at 0.6 eV or less, with 1.5 eV or more for holes, were 0.5 eV too low on average. About a fifth of the library was added after this comparison: most of its magnets, ordered alloys and semimetals, every crystal of over 24 atoms, and those with Pr, Nd or a noble gas. Eleven electron barriers with those metals, seven of them Cr's, were then 0.77 eV off, or 0.43 without Cr on BN, which was 2.2 eV too low. Three more were stopped unfinished.", "properties": {"electron barrier": {"bar": "missed, with an error in a change of substrate of 0.63 eV, against a bar of 0.40 and 1.31 for predicting no change", "least_change_taken_as_resolved": "0.65 eV"}, "hole barrier": {"bar": "missed, with an error in a change of substrate of 0.80 eV, against a bar of 0.40 and 1.71 for predicting no change", "least_change_taken_as_resolved": "0.8 eV"}}, "failed": {"a barrier's change between two metals on one substrate": "an error of 0.44 eV, against a bar of 0.40 and 0.38 for predicting no change", "work of separation": "an error in a change of 1.04 J/m², against a bar of 0.45 and 0.54 for predicting no change"}}, "known_limit": "Against measurements of liquid metals on crystals with a gap, this method's works of separation did worse than predicting no change. They are those of ideal, clean faces, and can be many times the measured ones, above all on diamond, SiC and nitrides. Where a line on other endings gives only their values, their warnings weren't printed. Such an ending may have a field, charge in its bands, next to no gap or rearranged atoms, as about half of those in a test of junctions did.", "warnings": ["Nothing tests whether the two crystals would react, or whether this interface could be grown. Other faces, endings or oxygen contents can give very different values."], "substrate": {"formula": "TaON", "space_group": "P2_1/c", "lattice_lengths_A": [4.957, 5.031, 5.174], "face": "(100)", "cells_in_the_ending": 1, "outer_planes_before_relaxing": "O₂, Ta₂ at 1.1 Å, N₂ at 1.9 Å, N₂ at 2.4 Å", "hse06_gap_eV": 3.08, "spin_orbit_coupling_included": true, "bare_ionisation_energy_eV": 7.83, "bare_electron_affinity_eV": 4.76}, "film": {"formula": "PdCu3", "space_group": "Pm-3m", "lattice_lengths_A": [3.665, 3.665, 3.665], "face": "(100)", "cells_in_the_ending": 1, "outer_planes_before_relaxing": "Cu₂, PdCu at 1.8 Å", "bare_work_function_eV": 4.68}, "fit": "2 cells of PdCu₃(100) on 1 of TaON(100), with [01-1] along [010], in 26.0 Å² and 80 atoms; the film is strained by −0.2% and −2.9% in the plane and +2.0% along its normal", "values": {"electron_barrier_eV": 0.35, "hole_barrier_eV": 2.73, "work_of_separation_J_per_m2": 1.62, "shortest_distance_across_A": 2.0, "interface_dipole_eV": -0.43}, "standard_errors": {}, "definitions": {"electron_barrier_eV": "The substrate's conduction edge less the Fermi level.", "hole_barrier_eV": "The Fermi level less the substrate's valence edge.", "work_of_separation_J_per_m2": "The energy to part the interface into two relaxed slabs, with the film still strained.", "shortest_distance_across_A": "The shortest distance between an atom of the substrate and one of the film.", "interface_dipole_eV": "How far joining raises the film's levels against the substrate's, from where a common vacuum level puts them."}, "search": ["the learned potential PET-MAD, with D3's dispersion, relaxed 32 placings of 2 pairs of endings, and has a work of separation of 1.85 J/m² for this one", "TaON ends, before relaxing and in one cell of its face, in O₂, Ta₂ at 1.1 Å, N₂ at 1.9 Å, N₂ at 2.4 Å", "PdCu₃ ends, before relaxing and in one cell of its face, in Cu₂, PdCu at 1.8 Å"], "other_endings": ["in the same DFT with PdCu₃ ending in PdCu, Cu₂ at 1.8 Å, which ranks 0.17 J/m² behind: electron barrier 0.31 eV, hole barrier 2.77 eV, dipole −0.13 eV and work of separation 1.45 J/m²"], "bonding": "shortest distance across 2.00 Å (Cu–O, the film's atom first); contacts within 1.17 times their covalent radii and 0.7 Å of both atoms' shortest: Cu–O 15.4 per nm² at 2.00–2.02 Å", "structure": {"cell_A": [[5.031, 0.0, 0.0], [0.0, 5.174, 0.0], [0.0, 0.0, 48.0]], "symbols": "O O Ta Ta N N N N Ta Ta O O O O Ta Ta N N N N Ta Ta O O O O Ta Ta N N N N Ta Ta O O O O Ta Ta N N N N Ta Ta O O Pd Cu Cu Cu Pd Cu Cu Cu Pd Cu Cu Cu Pd Cu Cu Cu Pd Cu Cu Cu Pd Cu Cu Cu Pd Cu Cu Cu Pd Cu Cu Cu", "substrate_atoms": 48, "positions_from_the_learned_potential_A": [[1.17, 0.21, 7.26], [1.35, 2.8, 7.26], [0.36, 3.99, 8.41], [2.16, 1.4, 8.4], [3.77, 0.17, 8.99], [3.78, 2.76, 9.0], [1.29, 0.06, 9.75], [1.22, 2.64, 9.75], [4.75, 1.4, 10.36], [2.79, 3.99, 10.36], [4.15, 4.88, 11.49], [3.4, 2.29, 11.49], [0.86, 1.37, 12.14], [1.66, 3.96, 12.14], [0.22, 4.83, 13.24], [2.29, 2.24, 13.24], [3.74, 1.0, 13.98], [3.81, 3.58, 13.98], [1.29, 0.89, 14.53], [1.23, 3.47, 14.53], [4.81, 2.23, 15.27], [2.74, 4.81, 15.27], [4.17, 0.5, 16.39], [3.38, 3.08, 16.39], [0.86, 2.21, 17.01], [1.65, 4.8, 17.01], [0.22, 0.48, 18.13], [2.29, 3.06, 18.13], [3.74, 1.82, 18.86], [3.81, 4.41, 18.86], [1.29, 1.71, 19.42], [1.23, 4.3, 19.42], [4.81, 3.05, 20.15], [2.74, 0.46, 20.15], [4.18, 1.33, 21.29], [3.37, 3.92, 21.29], [0.87, 3.02, 21.94], [1.65, 0.44, 21.94], [0.26, 1.33, 23.03], [2.26, 3.91, 23.02], [3.73, 2.64, 23.7], [3.81, 0.06, 23.7], [1.25, 2.57, 24.41], [1.26, 5.16, 24.41], [4.74, 3.9, 24.97], [2.81, 1.32, 24.98], [3.82, 2.56, 26.21], [3.75, 5.14, 26.21], [1.28, 1.27, 40.74], [1.28, 3.86, 40.58], [2.54, 5.15, 38.86], [0.02, 5.15, 38.86], [1.28, 1.27, 37.0], [1.28, 3.86, 37.0], [2.54, 5.15, 35.16], [0.02, 5.15, 35.16], [1.28, 1.27, 33.29], [1.28, 3.86, 33.29], [2.53, 5.14, 31.45], [0.02, 5.15, 31.45], [1.28, 1.27, 29.59], [1.27, 3.86, 29.58], [2.47, 5.14, 27.76], [0.04, 5.17, 27.76], [3.8, 3.86, 40.74], [3.8, 1.27, 40.58], [0.02, 2.56, 38.86], [2.54, 2.56, 38.86], [3.8, 3.86, 37.0], [3.8, 1.27, 37.0], [0.02, 2.56, 35.16], [2.54, 2.56, 35.16], [3.8, 3.86, 33.29], [3.8, 1.27, 33.29], [0.03, 2.56, 31.45], [2.53, 2.56, 31.45], [3.79, 3.85, 29.63], [3.79, 1.27, 29.64], [0.09, 2.57, 27.76], [2.51, 2.54, 27.76]], "relaxed_positions_A": [[1.17, 0.21, 7.26], [1.35, 2.8, 7.26], [0.36, 3.99, 8.41], [2.16, 1.4, 8.4], [3.77, 0.17, 8.99], [3.78, 2.76, 9.0], [1.29, 0.06, 9.75], [1.22, 2.64, 9.75], [4.75, 1.4, 10.36], [2.79, 3.99, 10.36], [4.15, 4.88, 11.49], [3.4, 2.29, 11.49], [0.86, 1.37, 12.14], [1.66, 3.96, 12.14], [0.22, 4.83, 13.24], [2.29, 2.24, 13.24], [3.74, 1.0, 13.98], [3.81, 3.58, 13.98], [1.29, 0.89, 14.53], [1.23, 3.47, 14.53], [4.81, 2.23, 15.27], [2.74, 4.81, 15.27], [4.17, 0.5, 16.39], [3.38, 3.08, 16.39], [0.86, 2.21, 17.01], [1.65, 4.8, 17.01], [0.22, 0.48, 18.13], [2.29, 3.06, 18.13], [3.74, 1.82, 18.86], [3.81, 4.41, 18.86], [1.29, 1.71, 19.42], [1.23, 4.3, 19.42], [4.81, 3.05, 20.15], [2.74, 0.46, 20.15], [4.17, 1.32, 21.27], [3.38, 3.91, 21.27], [0.88, 3.02, 21.91], [1.64, 0.43, 21.91], [0.25, 1.33, 23.03], [2.27, 3.92, 23.03], [3.74, 2.64, 23.66], [3.8, 0.05, 23.66], [1.26, 2.59, 24.4], [1.26, 5.18, 24.4], [4.75, 3.91, 24.96], [2.8, 1.33, 24.99], [3.83, 2.57, 26.2], [3.76, 5.15, 26.2], [1.28, 1.27, 40.75], [1.28, 3.86, 40.58], [2.53, 5.15, 38.87], [0.02, 5.15, 38.86], [1.28, 1.27, 37.01], [1.27, 3.86, 37.0], [2.53, 5.15, 35.17], [0.02, 5.15, 35.17], [1.27, 1.27, 33.3], [1.27, 3.86, 33.3], [2.53, 5.15, 31.44], [0.02, 5.15, 31.44], [1.28, 1.27, 29.58], [1.27, 3.86, 29.56], [2.46, 5.16, 27.72], [0.06, 5.17, 27.73], [3.79, 3.86, 40.75], [3.79, 1.27, 40.58], [0.02, 2.57, 38.87], [2.53, 2.57, 38.86], [3.79, 3.86, 37.01], [3.79, 1.27, 37.0], [0.02, 2.57, 35.17], [2.53, 2.57, 35.17], [3.79, 3.86, 33.3], [3.79, 1.27, 33.3], [0.02, 2.57, 31.44], [2.53, 2.57, 31.44], [3.78, 3.86, 29.58], [3.79, 1.27, 29.6], [0.09, 2.56, 27.73], [2.49, 2.54, 27.72]], "largest_force_eV_per_A": 0.045}, "run_times": ["structure search with the learned potential PET-MAD and D3 (80 atoms): 210 s on 16 vCPUs (AMD EPYC).", "r²SCAN+rVV10 potentials and edges of a bulk crystal in our DFT code (12 atoms): 6 s on 16 vCPUs (AMD EPYC).", "HSE06 band edges of a bulk crystal in our DFT code (12 atoms): 8 s on 16 vCPUs (AMD EPYC).", "r²SCAN+rVV10 relaxation of a slab in our DFT code, 5 runs (32 to 80 atoms): 29 to 843 s each on 16 vCPUs (AMD EPYC, Intel Xeon).", "r²SCAN+rVV10 single point of a slab in our DFT code, 5 runs (32 to 80 atoms): 21 to 231 s each on 16 vCPUs (AMD EPYC)."]}